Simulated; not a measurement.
{"material": "Pn-3m Cu₂O(111) on R3m Sb₂TeSe₂(0001)", "family": "junctions of semiconductors and insulators", "design": {"substrate": "Sb2TeSe2", "film": "Cu2O", "fit": 1}, "method": "One abrupt interface between two stoichiometric slabs in vacuum, at 0 K, with the film strained to the substrate. Indices are on the axes of each space group's standard setting. Each crystal was relaxed beforehand in r²SCAN+rVV10 in VASP. The learned potential PET-MAD ranked its faces and endings, and with D3 chose the arrangement, and but for magnetic metals and some other magnets set the film's thinning and inner displacements and each slab's far face, which DFT holds as they are. r²SCAN+rVV10 in our DFT code (PAW, 480 eV, dipole correction) relaxed up to 6 Å on each side of the interface, and the same atoms of each slab alone, for up to three pairs of endings. The values are those of the pair with the highest work of separation less the cost of its two cuts, which is the potential's less what the bare slabs gain in DFT. Band edges are those of the unstrained bulk crystals in HSE06, plus any spin–orbit shift, lined up by the atoms' potentials in each slab's middle, and followed to the interface along any field there. The spin–orbit shifts of Sb₂TeSe₂ are HSE06's own, on that build. They're how far the whole zone's edges move, against the mean potential, when the coupling is turned on. The spin–orbit shifts of Cu₂O are from r²SCAN in VASP. A bare slab's levels follow its field only until a band edge reaches the Fermi level, but the dipole follows it all the way, as the joined cell's levels do.", "check_against_measurements": {"summary": "The valence offsets were compared with published measurements on 103 pairs, whatever face was measured, and the conduction offsets on 40, many of them derived from measured gaps. They were 0.91 and 0.93 eV off (root mean square). Half of the valence offsets were within 0.38 eV, but 19 missed by over 1 eV, and the worst by 3.9 eV. Sorted afterwards, those with a face that is said to be made neutral by a partly filled plane, or with a warning of a field, did no better than predicting no change, and those with a gap of over 6 eV were about 1.2 eV off. The work and the dipole are unchecked. About a fifth of the library was added after this comparison: most of its magnets, ordered alloys and semimetals, every crystal of over 24 atoms, and those with Pr, Nd or a noble gas.", "properties": {"valence offset": {"bar": "missed, with a mean error in a change of 0.92 eV, against a bar of 0.35 and 1.76 for predicting no change", "least_change_taken_as_resolved": "0.95 eV"}, "conduction offset": {"bar": "missed, with a mean error in a change of 0.70 eV, against a bar of 0.35 and 1.42 for predicting no change", "least_change_taken_as_resolved": "0.95 eV"}}}, "known_limit": "Our DFT code often warns that a k-mesh, which is shifted off Γ, lacks the crystal's symmetry. For 107 bulk crystals with that warning, the HSE06 gaps were within 0.1 eV of VASP's. Its effect on the slabs is untested.", "warnings": ["Nothing tests how far the two crystals would react in time, or whether this interface could be grown. Other faces, endings or oxygen contents can give very different values."], "caution": "Some of these results are doubtful; see the notes after them.", "substrate": {"formula": "Sb2TeSe2", "space_group": "R3m", "lattice_lengths_A": [4.113, 4.113, 29.757], "face": "(0001)", "cells_in_the_ending": 1, "outer_planes_before_relaxing": "Te, Sb at 1.8 Å", "on_the_relaxed_bare_face": "each element's outermost atom lies at a depth of 0.0 Å for Te, 1.8 Å for Sb and 3.6 Å for Se", "hse06_gap_eV": 0.33, "r2scan_rvv10_gap_without_spin_orbit_coupling_eV": 0.57, "spin_orbit_coupling_included": true, "bare_ionisation_energy_eV": null, "bare_electron_affinity_eV": null}, "film": {"formula": "Cu2O", "space_group": "Pn-3m", "lattice_lengths_A": [4.24, 4.24, 4.24], "face": "(111)", "cells_in_the_ending": 1, "outer_planes_before_relaxing": "O, Cu₄ at 0.6 Å, O at 1.2 Å, O at 2.4 Å", "on_the_relaxed_bare_face": "each element's outermost atom lies at a depth of 0.0 Å for O and 0.4 Å for Cu", "note": "The lattice lengths are the unstrained crystal's, and the bare levels the strained film's.", "hse06_gap_eV": 1.95, "r2scan_rvv10_gap_without_spin_orbit_coupling_eV": 0.79, "spin_orbit_coupling_included": true, "bare_ionisation_energy_eV": 5.54, "bare_electron_affinity_eV": 3.59}, "fit": "3 cells of Cu₂O(111) on 7 of Sb₂TeSe₂(0001), with [11-2] along [41-50], in 102.6 Å² and 267 atoms; the film is strained by +4.8% and +4.8% in the plane and −7.6% along its normal", "values": {"valence_offset_eV": 0.01, "conduction_offset_eV": 1.63, "work_of_separation_J_per_m2": 0.7, "shortest_distance_across_A": 2.5, "interface_dipole_eV": 0.61, "alignment": "between types I and II, as the two valence edges are nearly level"}, "standard_errors": {"valence_offset_eV": 0.11, "conduction_offset_eV": 0.11, "interface_dipole_eV": 0.11}, "definitions": {"valence_offset_eV": "The film's valence edge less the substrate's.", "conduction_offset_eV": "The film's conduction edge less the substrate's.", "work_of_separation_J_per_m2": "The energy to part the interface into two relaxed slabs, with the film still strained.", "shortest_distance_across_A": "The shortest distance between an atom of the substrate and one of the film.", "interface_dipole_eV": "How far joining raises the film's levels against the substrate's, from where a common vacuum level puts them.", "standard_errors": "Rough allowances for tied endings, a field in a slab, charge in r²SCAN's bands or a semimetal's gap on the k-mesh. They aren't statistical, and leave out the method's own error."}, "search": ["the learned potential PET-MAD, with D3's dispersion, relaxed 32 placings, and has a work of separation of 0.74 J/m² for this one", "Sb₂TeSe₂ ends, before relaxing and in one cell of its face, in Te, Sb at 1.8 Å", "Cu₂O ends, before relaxing and in one cell of its face, in O, Cu₄ at 0.6 Å, O at 1.2 Å, O at 2.4 Å"], "other_endings": [], "bonding": "shortest distance across 2.50 Å (Cu–Te, the film's atom first); contacts within 1.17 times their covalent radii and 0.7 Å of both atoms' shortest: Cu–Te 5.8 per nm² at 2.50–2.90 Å", "structure": {"cell_A": [[-2.057, 10.687, 0.0], [-8.227, -7.125, 0.0], [0.0, 0.0, 61.44]], "symbols": "Se Sb Se Sb Te Se Sb Se Sb Te Se Sb Se Sb Te Se Sb Se Sb Te Se Sb Se Sb Te Se Sb Se Sb Te Se Sb Se Sb Te Se Sb Se Sb Te Se Sb Se Sb Te Se Sb Se Sb Te Se Sb Se Sb Te Se Sb Se Sb Te Se Sb Se Sb Te Se Sb Se Sb Te Se Sb Se Sb Te Se Sb Se Sb Te Se Sb Se Sb Te Se Sb Se Sb Te Se Sb Se Sb Te Se Sb Se Sb Te Se Sb Se Sb Te O Cu Cu Cu Cu O O Cu Cu Cu Cu O O Cu Cu Cu Cu O O Cu Cu Cu Cu O O Cu Cu Cu Cu O O Cu Cu Cu Cu O O Cu Cu Cu Cu O O Cu Cu Cu Cu O O Cu Cu Cu Cu O O Cu Cu Cu Cu O O Cu Cu Cu Cu O O Cu Cu Cu Cu O O Cu Cu Cu Cu O O Cu Cu Cu Cu O O Cu Cu Cu Cu O O Cu Cu Cu Cu O O Cu Cu Cu Cu O O Cu Cu Cu Cu O O Cu Cu Cu Cu O O Cu Cu Cu Cu O O Cu Cu Cu Cu O O Cu Cu Cu Cu O O Cu Cu Cu Cu O O Cu Cu Cu Cu O O Cu Cu Cu Cu O O Cu Cu Cu Cu O O Cu Cu Cu Cu O", "substrate_atoms": 105, "positions_from_the_learned_potential_A": [[-6.17, -1.19, 6.81], [-4.11, -0.0, 8.31], [-4.11, -2.37, 10.14], [-6.17, -1.19, 11.98], [-6.17, -3.56, 13.75], [-4.11, -2.37, 16.74], [-6.17, -1.19, 18.25], [-6.17, -3.56, 20.06], [-4.11, -2.37, 21.9], [-6.17, -1.19, 23.67], [-6.17, -3.56, 26.66], [-4.11, -2.37, 28.17], [-6.23, -1.17, 29.99], [-4.14, 7.14, 31.8], [-4.1, -2.37, 33.49], [-8.22, 2.37, 6.81], [-6.17, 3.56, 8.31], [-6.16, 1.19, 10.14], [-8.23, 2.37, 11.98], [-8.23, 0.0, 13.75], [-6.17, 1.19, 16.74], [-8.23, 2.37, 18.25], [-8.23, 0.0, 20.06], [-6.17, 1.19, 21.9], [-8.23, 2.37, 23.67], [-8.23, 0.0, 26.66], [-6.17, 1.19, 28.17], [-8.23, 2.37, 29.88], [-4.12, -0.03, 31.81], [-6.07, 1.15, 33.73], [-4.11, 2.37, 6.81], [-2.05, 3.56, 8.31], [-2.05, 1.19, 10.14], [-4.11, 2.37, 11.98], [-4.11, 0.0, 13.75], [-2.06, 1.19, 16.74], [-4.11, 2.37, 18.25], [-4.11, 0.0, 20.06], [-2.06, 1.19, 21.9], [-4.11, 2.37, 23.67], [-4.11, 0.0, 26.66], [-2.06, 1.19, 28.17], [-4.21, 2.45, 30.04], [-0.02, 0.07, 31.88], [-2.09, 1.18, 33.56], [-6.17, 5.94, 6.81], [-4.11, 7.12, 8.31], [-4.11, 4.75, 10.14], [-6.17, 5.94, 11.98], [-6.17, 3.56, 13.75], [-4.11, 4.75, 16.74], [-6.17, 5.94, 18.25], [-6.17, 3.56, 20.06], [-4.11, 4.75, 21.9], [-6.17, 5.94, 23.67], [-6.17, 3.56, 26.66], [-4.11, 4.75, 28.17], [-6.16, 5.88, 29.99], [-2.07, 3.56, 31.86], [-4.12, 4.78, 33.56], [-8.22, -4.75, 6.81], [-6.17, -3.56, 8.31], [-8.22, 4.75, 10.14], [-8.23, -4.75, 11.98], [-10.28, 3.56, 13.75], [-8.23, 4.75, 16.74], [-8.23, -4.75, 18.25], [-10.28, 3.56, 20.06], [-8.23, 4.75, 21.9], [-8.23, -4.75, 23.67], [-10.28, 3.56, 26.66], [-8.23, 4.75, 28.17], [-8.25, -4.87, 30.05], [-6.12, 3.54, 31.87], [-8.27, 4.88, 33.75], [-2.05, 5.94, 6.81], [-8.22, -0.0, 8.31], [-8.22, -2.37, 10.14], [-2.06, 5.94, 11.98], [-2.06, 3.56, 13.75], [-8.23, -2.37, 16.74], [-2.06, 5.94, 18.25], [-2.06, 3.56, 20.06], [-8.23, -2.37, 21.9], [-2.06, 5.94, 23.67], [-2.06, 3.56, 26.66], [-8.23, -2.37, 28.17], [-1.95, 5.97, 30.02], [-6.16, -3.56, 31.84], [-8.23, -2.4, 33.59], [-2.05, -1.19, 6.81], [-10.28, 3.56, 8.31], [-2.05, 8.31, 10.14], [-2.06, -1.19, 11.98], [-4.11, 7.12, 13.75], [-2.06, 8.31, 16.74], [-2.06, -1.19, 18.25], [-4.11, 7.12, 20.06], [-2.06, 8.31, 21.9], [-2.06, -1.19, 23.67], [-4.11, 7.12, 26.66], [-2.06, 8.31, 28.17], [-2.02, -1.13, 29.99], [-8.29, -0.06, 31.9], [-2.18, 8.21, 33.74], [-2.78, 6.61, 54.63], [-8.09, 1.07, 53.8], [-4.15, 5.5, 54.19], [-3.11, 8.35, 54.19], [-9.31, -1.03, 54.18], [-1.41, -0.51, 53.91], [-8.36, 2.37, 52.42], [-1.45, -0.26, 52.06], [-9.76, 1.24, 51.91], [-8.69, 4.14, 52.03], [-4.58, 7.79, 51.91], [-2.87, 7.11, 51.58], [-1.5, -0.0, 50.21], [-2.87, 7.12, 49.78], [-6.98, 3.56, 49.78], [-8.01, 0.59, 49.78], [-10.07, 2.97, 49.78], [-8.36, 2.37, 49.35], [-2.87, 7.12, 47.95], [-8.35, 2.37, 47.52], [-4.24, 5.93, 47.52], [-3.21, 8.91, 47.52], [-9.38, -0.59, 47.52], [-1.5, -0.0, 47.09], [-8.35, 2.37, 45.69], [-1.5, -0.0, 45.26], [-9.72, 1.18, 45.26], [-8.7, 4.16, 45.26], [-4.58, 7.72, 45.26], [-2.87, 7.12, 44.83], [-1.5, -0.0, 43.43], [-2.87, 7.12, 43.0], [-6.98, 3.56, 43.0], [-8.01, 0.59, 43.0], [-10.07, 2.97, 43.0], [-8.36, 2.37, 42.57], [-2.87, 7.12, 41.17], [-8.35, 2.37, 40.74], [-4.24, 5.93, 40.73], [-3.21, 8.91, 40.74], [-9.38, -0.59, 40.74], [-1.5, 0.0, 40.33], [-8.36, 2.39, 38.93], [-1.49, 0.01, 38.5], [-9.74, 1.18, 38.5], [-8.73, 4.18, 38.49], [-4.59, 7.7, 38.47], [-2.88, 7.13, 37.94], [-1.49, -0.01, 36.66], [-2.51, 7.54, 36.12], [-6.98, 3.54, 36.39], [-8.05, 0.68, 36.39], [-10.02, 2.99, 36.39], [-8.34, 2.42, 35.93], [-4.83, 0.68, 54.63], [-1.92, 2.26, 53.8], [-6.21, -0.44, 54.19], [-5.17, 2.42, 54.19], [-3.14, 0.16, 54.18], [-5.52, 4.24, 53.91], [-2.19, 3.56, 52.42], [-5.56, 4.49, 52.06], [-3.59, 2.43, 51.91], [-2.52, 5.33, 52.03], [-6.64, 1.85, 51.91], [-4.93, 1.18, 51.58], [-5.61, 4.75, 50.21], [-4.93, 1.19, 49.78], [-9.04, -2.38, 49.78], [-1.84, 1.78, 49.78], [-3.9, 4.16, 49.78], [-2.18, 3.56, 49.35], [-4.93, 1.19, 47.95], [-2.18, 3.56, 47.52], [-6.3, -0.0, 47.52], [-5.27, 2.97, 47.52], [-3.21, 0.59, 47.52], [-5.61, 4.75, 47.09], [-2.18, 3.56, 45.69], [-5.61, 4.75, 45.26], [-3.55, 2.37, 45.26], [-2.53, 5.34, 45.26], [-6.64, 1.78, 45.26], [-4.93, 1.19, 44.83], [-5.61, 4.75, 43.43], [-4.93, 1.19, 43.0], [-9.04, -2.38, 43.0], [-1.84, 1.78, 43.0], [-3.9, 4.16, 43.0], [-2.18, 3.56, 42.57], [-4.93, 1.19, 41.17], [-2.18, 3.56, 40.74], [-6.3, -0.0, 40.73], [-5.27, 2.97, 40.74], [-3.21, 0.59, 40.74], [-5.61, 4.75, 40.33], [-2.19, 3.58, 38.92], [-5.57, 4.75, 38.49], [-3.56, 2.38, 38.43], [-2.54, 5.36, 38.44], [-6.63, 1.8, 38.49], [-4.92, 1.2, 37.96], [-5.59, 4.75, 36.66], [-5.46, 1.16, 36.15], [-9.11, -2.35, 36.37], [-1.83, 1.82, 36.38], [-3.84, 4.13, 36.38], [-2.17, 3.55, 35.95], [-6.89, -5.26, 54.63], [-6.04, 7.01, 53.8], [-8.27, -6.37, 54.19], [-7.23, -3.52, 54.19], [-7.25, 4.91, 54.18], [-7.58, -1.7, 53.91], [-4.24, -2.38, 52.42], [-7.62, -1.45, 52.06], [-5.64, -3.51, 51.91], [-4.58, -0.61, 52.03], [-8.69, -4.09, 51.91], [-6.98, -4.76, 51.58], [-7.67, -1.19, 50.21], [-6.98, -4.75, 49.78], [-2.87, -1.19, 49.78], [-5.96, 6.53, 49.78], [-5.96, -1.78, 49.78], [-4.24, -2.38, 49.35], [-6.98, -4.75, 47.95], [-4.24, -2.38, 47.52], [-8.35, -5.94, 47.52], [-7.33, -2.97, 47.52], [-7.33, 5.34, 47.52], [-7.67, -1.19, 47.09], [-4.24, -2.38, 45.69], [-7.67, -1.19, 45.26], [-5.61, -3.57, 45.26], [-4.58, -0.59, 45.26], [-8.7, -4.16, 45.26], [-6.98, -4.75, 44.83], [-7.67, -1.19, 43.43], [-6.98, -4.75, 43.0], [-2.87, -1.19, 43.0], [-5.96, 6.53, 43.0], [-5.96, -1.78, 43.0], [-4.24, -2.38, 42.57], [-6.98, -4.75, 41.17], [-4.24, -2.38, 40.74], [-8.35, -5.94, 40.73], [-7.33, -2.97, 40.74], [-7.33, 5.34, 40.74], [-7.67, -1.19, 40.34], [-4.25, -2.37, 38.94], [-7.7, -1.18, 38.5], [-5.65, -3.56, 38.5], [-4.58, -0.57, 38.49], [-8.7, -4.14, 38.43], [-7.0, -4.74, 37.95], [-7.72, -1.13, 36.67], [-6.63, -5.16, 36.14], [-2.88, -1.24, 36.5], [-6.06, 6.55, 36.49], [-5.95, -1.68, 36.49], [-4.29, -2.36, 36.15]], "relaxed_positions_A": [[-6.17, -1.19, 6.81], [-4.11, -0.0, 8.31], [-4.11, -2.37, 10.14], [-6.17, -1.19, 11.98], [-6.17, -3.56, 13.75], [-4.11, -2.37, 16.74], [-6.17, -1.19, 18.25], [-6.17, -3.56, 20.06], [-4.11, -2.37, 21.9], [-6.17, -1.19, 23.67], [-6.17, -3.56, 26.66], [-4.11, -2.37, 28.17], [-6.22, -1.18, 30.0], [-4.13, 7.13, 31.81], [-4.08, -2.38, 33.53], [-8.22, 2.37, 6.81], [-6.17, 3.56, 8.31], [-6.16, 1.19, 10.14], [-8.23, 2.37, 11.98], [-8.23, 0.0, 13.75], [-6.17, 1.19, 16.74], [-8.23, 2.37, 18.25], [-8.23, 0.0, 20.06], [-6.17, 1.19, 21.9], [-8.23, 2.37, 23.67], [-8.23, 0.0, 26.66], [-6.17, 1.19, 28.17], [-8.22, 2.37, 29.96], [-4.1, -0.03, 31.82], [-6.07, 1.15, 33.72], [-4.11, 2.37, 6.81], [-2.05, 3.56, 8.31], [-2.05, 1.19, 10.14], [-4.11, 2.37, 11.98], [-4.11, 0.0, 13.75], [-2.06, 1.19, 16.74], [-4.11, 2.37, 18.25], [-4.11, 0.0, 20.06], [-2.06, 1.19, 21.9], [-4.11, 2.37, 23.67], [-4.11, 0.0, 26.66], [-2.06, 1.19, 28.17], [-4.18, 2.46, 30.05], [-0.03, 0.08, 31.85], [-2.09, 1.17, 33.62], [-6.17, 5.94, 6.81], [-4.11, 7.12, 8.31], [-4.11, 4.75, 10.14], [-6.17, 5.94, 11.98], [-6.17, 3.56, 13.75], [-4.11, 4.75, 16.74], [-6.17, 5.94, 18.25], [-6.17, 3.56, 20.06], [-4.11, 4.75, 21.9], [-6.17, 5.94, 23.67], [-6.17, 3.56, 26.66], [-4.11, 4.75, 28.17], [-6.16, 5.88, 29.99], [-2.06, 3.57, 31.89], [-4.12, 4.79, 33.61], [-8.22, -4.75, 6.81], [-6.17, -3.56, 8.31], [-8.22, 4.75, 10.14], [-8.23, -4.75, 11.98], [-10.28, 3.56, 13.75], [-8.23, 4.75, 16.74], [-8.23, -4.75, 18.25], [-10.28, 3.56, 20.06], [-8.23, 4.75, 21.9], [-8.23, -4.75, 23.67], [-10.28, 3.56, 26.66], [-8.23, 4.75, 28.17], [-8.26, -4.84, 30.04], [-6.09, 3.56, 31.83], [-8.26, 4.86, 33.74], [-2.05, 5.94, 6.81], [-8.22, -0.0, 8.31], [-8.22, -2.37, 10.14], [-2.06, 5.94, 11.98], [-2.06, 3.56, 13.75], [-8.23, -2.37, 16.74], [-2.06, 5.94, 18.25], [-2.06, 3.56, 20.06], [-8.23, -2.37, 21.9], [-2.06, 5.94, 23.67], [-2.06, 3.56, 26.66], [-8.23, -2.37, 28.17], [-1.96, 5.95, 30.02], [-6.16, -3.55, 31.85], [-8.2, -2.4, 33.64], [-2.05, -1.19, 6.81], [-10.28, 3.56, 8.31], [-2.05, 8.31, 10.14], [-2.06, -1.19, 11.98], [-4.11, 7.12, 13.75], [-2.06, 8.31, 16.74], [-2.06, -1.19, 18.25], [-4.11, 7.12, 20.06], [-2.06, 8.31, 21.9], [-2.06, -1.19, 23.67], [-4.11, 7.12, 26.66], [-2.06, 8.31, 28.17], [-2.03, -1.14, 29.99], [-8.27, -0.07, 31.86], [-2.14, 8.23, 33.73], [-2.78, 6.62, 54.65], [-8.1, 1.08, 53.82], [-4.16, 5.51, 54.2], [-3.12, 8.36, 54.2], [-9.31, -1.02, 54.2], [-1.41, -0.5, 53.93], [-8.36, 2.38, 52.44], [-1.45, -0.25, 52.07], [-9.76, 1.25, 51.93], [-8.69, 4.15, 52.05], [-4.58, 7.8, 51.92], [-2.87, 7.12, 51.6], [-1.5, 0.01, 50.23], [-2.87, 7.13, 49.8], [-6.98, 3.57, 49.8], [-8.02, 0.6, 49.8], [-10.07, 2.98, 49.8], [-8.36, 2.38, 49.37], [-2.87, 7.13, 47.97], [-8.36, 2.38, 47.54], [-4.24, 5.94, 47.54], [-3.22, 8.91, 47.54], [-9.39, -0.58, 47.54], [-1.5, 0.01, 47.11], [-8.36, 2.38, 45.71], [-1.5, 0.01, 45.28], [-9.73, 1.19, 45.28], [-8.7, 4.17, 45.28], [-4.59, 7.73, 45.28], [-2.87, 7.13, 44.85], [-1.5, 0.01, 43.45], [-2.87, 7.13, 43.01], [-6.98, 3.57, 43.01], [-8.02, 0.6, 43.02], [-10.07, 2.98, 43.01], [-8.36, 2.38, 42.58], [-2.87, 7.13, 41.18], [-8.36, 2.38, 40.75], [-4.24, 5.94, 40.75], [-3.22, 8.91, 40.75], [-9.39, -0.58, 40.75], [-1.5, 0.01, 40.34], [-8.36, 2.39, 38.94], [-1.49, 0.0, 38.51], [-9.75, 1.18, 38.52], [-8.72, 4.19, 38.52], [-4.57, 7.71, 38.51], [-2.88, 7.13, 37.94], [-1.48, -0.01, 36.67], [-2.5, 7.59, 36.13], [-6.97, 3.52, 36.38], [-8.06, 0.68, 36.37], [-10.0, 3.0, 36.37], [-8.34, 2.41, 35.86], [-4.84, 0.69, 54.65], [-1.93, 2.27, 53.82], [-6.21, -0.43, 54.2], [-5.17, 2.43, 54.2], [-3.14, 0.17, 54.2], [-5.52, 4.25, 53.93], [-2.19, 3.57, 52.44], [-5.57, 4.5, 52.07], [-3.59, 2.44, 51.93], [-2.52, 5.34, 52.05], [-6.64, 1.86, 51.92], [-4.93, 1.19, 51.6], [-5.62, 4.76, 50.23], [-4.93, 1.2, 49.8], [-9.04, -2.37, 49.8], [-1.85, 1.79, 49.8], [-3.9, 4.17, 49.8], [-2.19, 3.57, 49.37], [-4.93, 1.2, 47.97], [-2.19, 3.57, 47.54], [-6.3, 0.01, 47.54], [-5.27, 2.98, 47.54], [-3.22, 0.6, 47.54], [-5.62, 4.76, 47.11], [-2.19, 3.57, 45.71], [-5.62, 4.76, 45.28], [-3.56, 2.38, 45.28], [-2.53, 5.35, 45.28], [-6.65, 1.79, 45.28], [-4.93, 1.2, 44.85], [-5.62, 4.76, 43.45], [-4.93, 1.2, 43.01], [-9.04, -2.37, 43.01], [-1.85, 1.79, 43.02], [-3.9, 4.17, 43.01], [-2.19, 3.57, 42.58], [-4.93, 1.2, 41.18], [-2.19, 3.57, 40.75], [-6.3, 0.01, 40.75], [-5.27, 2.98, 40.75], [-3.22, 0.6, 40.75], [-5.62, 4.76, 40.34], [-2.19, 3.58, 38.94], [-5.59, 4.75, 38.51], [-3.56, 2.38, 38.47], [-2.53, 5.37, 38.46], [-6.62, 1.8, 38.52], [-4.92, 1.2, 37.97], [-5.6, 4.74, 36.67], [-5.49, 1.18, 36.15], [-9.13, -2.35, 36.39], [-1.81, 1.82, 36.41], [-3.85, 4.11, 36.39], [-2.17, 3.55, 35.94], [-6.89, -5.25, 54.65], [-6.04, 7.02, 53.82], [-8.27, -6.36, 54.2], [-7.23, -3.51, 54.2], [-7.26, 4.92, 54.2], [-7.58, -1.69, 53.93], [-4.25, -2.37, 52.44], [-7.62, -1.44, 52.07], [-5.65, -3.5, 51.93], [-4.58, -0.6, 52.05], [-8.7, -4.08, 51.92], [-6.99, -4.75, 51.6], [-7.67, -1.18, 50.23], [-6.99, -4.74, 49.8], [-2.87, -1.18, 49.8], [-5.96, 6.54, 49.8], [-5.96, -1.77, 49.8], [-4.25, -2.37, 49.37], [-6.99, -4.74, 47.97], [-4.24, -2.37, 47.54], [-8.36, -5.93, 47.54], [-7.33, -2.96, 47.54], [-7.33, 5.35, 47.54], [-7.67, -1.18, 47.11], [-4.24, -2.37, 45.71], [-7.67, -1.18, 45.28], [-5.61, -3.56, 45.28], [-4.59, -0.58, 45.28], [-8.7, -4.15, 45.28], [-6.99, -4.74, 44.85], [-7.67, -1.18, 43.45], [-6.99, -4.74, 43.01], [-2.87, -1.18, 43.01], [-5.96, 6.54, 43.02], [-5.96, -1.77, 43.01], [-4.25, -2.37, 42.58], [-6.99, -4.74, 41.18], [-4.24, -2.37, 40.75], [-8.36, -5.93, 40.75], [-7.33, -2.96, 40.75], [-7.33, 5.35, 40.75], [-7.67, -1.18, 40.35], [-4.25, -2.37, 38.96], [-7.71, -1.16, 38.51], [-5.65, -3.56, 38.52], [-4.58, -0.56, 38.52], [-8.7, -4.15, 38.46], [-6.99, -4.73, 37.94], [-7.73, -1.13, 36.68], [-6.65, -5.23, 36.14], [-2.88, -1.24, 36.48], [-6.05, 6.54, 36.48], [-5.96, -1.69, 36.48], [-4.29, -2.36, 36.15]], "largest_force_eV_per_A": 0.023}, "notes_on_the_results": {"warnings": ["The slab of Sb₂TeSe₂ carries a field, by which its levels are put 0.76 eV lower at the interface than in its middle. The values are less sure for that.", "In the slab of Sb₂TeSe₂, the elements' potentials have shifted from the bulk's by amounts that differ by 0.33 eV, and their mean places its edges.", "Spin–orbit coupling may close or invert Sb₂TeSe₂'s gap, so its edges may be out by a few tenths of an eV.", "Alone, the slab of Cu₂O has rearranged, moving an atom of Cu by 1.5 Å. Its bare levels are that slab's, and the work is measured against it.", "In the joined cell, through much of the slab of Cu₂O, some distances between neighbours have changed by about 0.3 Å beyond any strain, so it may no longer have the structure that is named.", "The comparison with measurements had no search of the whole zone, and took every spin–orbit shift from r²SCAN, so it doesn't test how the edges of Sb₂TeSe₂ are found here."], "why_null": "Values of bare_ionisation_energy_eV and bare_electron_affinity_eV that aren't known to be sound are left out."}, "run_times": ["structure search with the learned potential PET-MAD and D3 (267 atoms): 407 s on 16 vCPUs (Intel Xeon).", "r²SCAN+rVV10 potentials and edges of a bulk crystal in our DFT code, 2 runs (5 to 6 atoms): 6 s each on 16 vCPUs (AMD EPYC).", "HSE06 band edges of a bulk crystal in our DFT code, 2 runs (5 to 6 atoms): 9 to 21 s each on 16 vCPUs (AMD EPYC, Intel Xeon).", "r²SCAN+rVV10 relaxation of a slab in our DFT code, 3 runs (105 to 267 atoms): 213 to 2,410 s each on 16 vCPUs (Intel Xeon).", "r²SCAN+rVV10 single point of a slab in our DFT code, 3 runs (105 to 267 atoms): 129 to 1,058 s each on 16 vCPUs (Intel Xeon).", "HSE06 band edges of Sb₂TeSe₂, at listed points and over the zone, in our DFT code (5 atoms): 22 s on 16 vCPUs (Intel Xeon).", "HSE06 band edges of Sb₂TeSe₂ over the zone, without and with spin–orbit coupling, each started from r²SCAN, in our DFT code (5 atoms): 251 s on 16 vCPUs (Intel Xeon).", "HSE06 band edges of Cu₂O, at listed points and over the zone, in our DFT code (6 atoms): 9 s on 16 vCPUs (AMD EPYC)."]}